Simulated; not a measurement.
{"material": "amorphous Ge₂₁S₅₆.₉Se₂₂.₁", "family": "chalcogenide glasses", "design": {"Ge": 21, "As": 0, "Sb": 0, "Si": 0, "Ga": 0, "chalcogens": {"S": 72, "Se": 28}}, "nominal_atomic_percent": {"Ge": 21, "S": 56.88, "Se": 22.12}, "method": "One small cell of this glass, which a learned potential quenched from the melt. r²SCAN-D3 in the DFT code relaxed the atoms without spin, in a cell whose volume the potential had set, and HSE06 was run on the result. A gap lies between a cell's highest filled and lowest empty levels at Γ. The gap without tail states leaves about four orbitals per hundred atoms out of each band. The formation energy is from the elements' crystals, with no correction. The quench is many orders of magnitude faster than any real melt's, and the glass has no hydrogen or pores, so a deposited film may be denser or lighter. This composition may crystallise or unmix when it is really melted. In tests r²SCAN-D3 lowered the potential's resting cells by 20 to 75 meV/atom, so the potential's structures are approximate.", "check_against_measurements": "None of these values has been checked against measurements.", "atoms_in_the_cell": {"Ge": 17, "S": 46, "Se": 18}, "shows_crystalline_order": false, "formation_energy_ev_per_atom": -0.152, "r2scan_gap_ev": 1.956, "r2scan_gap_without_tail_states_ev": 2.269, "hse06_gap_ev": 2.659, "hse06_gap_without_tail_states_ev": 2.981, "relaxation": {"converged": true, "steps": 19, "energy_change_ev": -1.843, "largest_force_left_ev_per_angstrom": 0.048}, "structure_from_the_learned_potential": {"cubic_cell_side_angstrom": 13.597, "positions_angstrom": {"Ge": [[11.284, 4.234, 13.549], [7.938, 0.835, 3.64], [9.486, 12.668, 6.163], [3.509, 0.536, 9.558], [3.011, 0.678, 5.943], [1.881, 0.184, 2.763], [4.773, 2.521, 12.109], [6.666, 5.563, 11.303], [7.983, 6.605, 8.428], [2.617, 3.981, 4.708], [10.857, 13.313, 8.723], [8.949, 5.453, 5.283], [2.289, 6.712, 6.751], [4.328, 12.722, 12.784], [9.777, 3.602, 2.443], [11.644, 1.823, 11.159], [1.371, 2.94, 10.922]], "S": [[4.754, 9.915, 4.129], [4.679, 1.065, 0.202], [6.701, 8.01, 7.232], [11.235, 10.664, 2.586], [7.776, 2.62, 2.298], [9.709, 5.37, 1.067], [1.833, 1.897, 9.009], [6.962, 12.732, 2.508], [11.353, 2.456, 1.329], [10.573, 3.751, 11.496], [9.223, 10.37, 2.132], [6.293, 11.892, 12.114], [0.374, 3.83, 4.713], [10.452, 3.986, 4.523], [13.169, 5.452, 13.443], [13.531, 7.599, 2.657], [6.832, 4.842, 9.186], [0.089, 4.634, 10.115], [0.796, 0.384, 6.182], [7.487, 2.827, 6.491], [3.323, 6.093, 4.875], [0.061, 6.486, 6.595], [3.601, 2.82, 6.325], [3.351, 3.379, 2.668], [12.017, 1.614, 8.96], [11.529, 9.56, 4.289], [10.894, 12.234, 10.69], [8.636, 7.929, 10.134], [8.562, 12.145, 1.366], [9.979, 0.335, 4.371], [1.508, 9.852, 5.529], [5.356, 1.657, 10.138], [10.271, 0.193, 11.897], [13.572, 4.417, 6.614], [6.906, 4.543, 5.506], [3.03, 3.914, 12.052], [4.894, 6.972, 11.384], [11.716, 7.612, 3.664], [9.811, 6.01, 7.274], [5.709, 8.922, 2.618], [3.504, 11.439, 0.868], [1.652, 12.291, 1.06], [8.798, 0.185, 7.99], [11.431, 11.965, 7.045], [5.542, 8.547, 12.546], [8.593, 6.649, 11.759]], "Se": [[8.635, 7.313, 3.857], [2.611, 12.674, 11.175], [2.623, 9.467, 3.645], [6.59, 3.837, 12.896], [0.023, 13.404, 4.204], [0.087, 5.467, 2.004], [7.876, 9.845, 7.674], [1.522, 6.291, 10.152], [6.299, 6.997, 3.582], [3.907, 13.464, 3.901], [4.077, 12.933, 7.601], [2.773, 9.024, 7.111], [5.56, 10.142, 10.992], [6.435, 1.172, 5.426], [7.987, 10.92, 5.578], [1.591, 2.376, 1.813], [3.208, 5.607, 8.637], [0.052, 1.666, 12.414]]}}, "structure_relaxed_by_dft": {"cubic_cell_side_angstrom": 13.597, "positions_angstrom": {"Ge": [[11.354, 4.223, 0.221], [8.056, 0.686, 3.871], [9.567, 12.423, 6.343], [3.392, 0.522, 9.526], [2.921, 0.608, 5.908], [1.863, 13.595, 2.699], [4.833, 2.409, 12.048], [6.718, 5.588, 11.469], [7.977, 6.772, 8.558], [2.631, 3.905, 4.723], [10.773, 13.203, 8.908], [8.796, 5.406, 5.47], [2.262, 6.719, 6.862], [4.327, 12.575, 12.657], [9.892, 3.566, 2.703], [11.565, 1.76, 11.354], [1.319, 2.912, 11.032]], "S": [[5.022, 9.916, 4.039], [4.842, 0.886, 0.085], [6.521, 8.073, 7.432], [11.126, 11.296, 1.232], [7.986, 2.447, 2.498], [9.736, 5.312, 1.316], [1.753, 1.94, 9.082], [7.071, 12.643, 2.674], [11.61, 2.546, 1.695], [10.535, 3.668, 11.812], [9.172, 11.035, 0.641], [6.187, 11.727, 11.7], [0.391, 3.824, 4.639], [10.43, 4.031, 4.807], [13.201, 5.444, 13.522], [13.51, 8.141, 2.187], [6.82, 5.019, 9.31], [0.092, 4.639, 10.241], [0.683, 0.573, 5.868], [7.477, 2.696, 6.776], [3.364, 5.984, 5.048], [0.054, 6.468, 6.65], [3.521, 2.704, 6.381], [3.43, 3.264, 2.723], [11.672, 1.643, 9.129], [11.357, 10.395, 3.094], [11.013, 12.167, 10.871], [8.617, 8.008, 10.329], [8.131, 12.772, 0.911], [10.09, 0.14, 4.595], [1.934, 10.07, 5.526], [5.295, 1.567, 10.053], [10.203, 0.099, 11.996], [0.063, 4.405, 6.588], [6.81, 4.434, 5.866], [3.056, 3.764, 12.156], [4.901, 6.868, 12.057], [11.482, 8.4, 2.824], [9.752, 6.121, 7.367], [5.909, 8.941, 2.517], [3.569, 11.275, 0.748], [1.695, 12.078, 1.022], [8.674, 13.395, 8.155], [11.589, 11.991, 7.232], [5.664, 8.664, 12.507], [8.656, 6.634, 11.873]], "Se": [[8.524, 7.224, 3.985], [2.53, 12.664, 11.158], [2.834, 9.348, 3.697], [6.694, 3.638, 12.816], [0.177, 12.823, 4.198], [0.095, 5.998, 2.049], [7.3, 10.086, 7.79], [1.524, 6.301, 10.294], [6.43, 6.833, 2.937], [3.863, 13.357, 3.909], [3.9, 12.846, 7.605], [2.865, 8.963, 7.229], [5.386, 9.998, 10.659], [6.546, 1.05, 5.659], [8.262, 10.617, 5.622], [1.624, 2.295, 1.936], [3.185, 5.682, 8.783], [0.035, 1.521, 12.472]]}}, "run_times": ["a learned potential's quench at 0.5 K/ps in LAMMPS, 4 melts to a run, 4 runs (399 to 401 atoms): 7,916 to 8,011 s each on 4 vCPUs (AMD EPYC).", "a learned potential's quench of 6 small cells in LAMMPS (81 atoms): 203 s on 4 vCPUs (AMD EPYC).", "r²SCAN-D3 relaxation, 6 runs (81 atoms): 170 to 583 s each on 16 vCPUs (AMD EPYC, Intel Xeon).", "r²SCAN-D3 single point, 6 runs (81 atoms): 9 to 18 s each on 16 vCPUs (AMD EPYC).", "HSE06 single point, 6 runs (81 atoms): 23 to 73 s each on 16 vCPUs (AMD EPYC, Intel Xeon)."]}